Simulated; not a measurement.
{"material": "Pm-3m VTc(100) on I4/mmm Sr₄As₂O(001)", "family": "metals on semiconductors and insulators", "design": {"substrate": "Sr4As2O", "film": "VTc", "fit": 1}, "method": "One abrupt interface between two stoichiometric slabs in vacuum, at 0 K, with the film strained to the substrate. Indices are on the axes of each space group's standard setting. Each crystal was relaxed beforehand in r²SCAN+rVV10 in VASP. The learned potential PET-MAD ranked its faces and endings, and with D3 chose the arrangement, and but for magnetic metals and some other magnets set the film's thinning and inner displacements and each slab's far face, which DFT holds as they are. r²SCAN+rVV10 in our DFT code (PAW, 480 eV, dipole correction) relaxed up to 6 Å on each side of the interface, and the same atoms of each slab alone, for up to three pairs of endings. The values are those of the pair with the highest work of separation less the cost of its two cuts, which is the potential's less what the bare slabs gain in DFT. Band edges are those of the unstrained bulk crystals in HSE06, plus any spin–orbit shift from r²SCAN in VASP, lined up by the atoms' potentials in each slab's middle, and followed to the interface along any field there.", "check_against_measurements": {"summary": "The barriers were compared with published measurements on 249 pairs, whatever face was measured and with a pair's two barriers related by its measured gap, and were 0.45 eV off for electrons and 0.53 for holes (root mean square), with the largest misses on wide gaps. Their differences between two substrates under one metal beat predicting none, though for electrons only narrowly without the gaps of over 5 eV, but those between two metals on one substrate didn't: they were 0.44 eV off against 0.38, though 70% of those measured at 0.2 eV or more had the right sign. The works were compared with those of 62 pairs, mostly from liquid drops on ceramics or glass and then raised by 28% (the median by which the solid metals' calculated surface energies exceed their liquids' measured surface tensions), and were 0.76 J/m² too high on average, most of all on nitrides, SiC and diamond, and their differences were worse than predicting none (1.04 against 0.54 J/m²). The dipole is unchecked. Where two metals' barriers were calculated to differ by 0.65 eV or more, the measured difference was typically a third of that, so a ranking of metals is the calculation's, and may not hold in real contacts. The 25 electron barriers that were calculated at 0.6 eV or less, with 1.5 eV or more for holes, were 0.5 eV too low on average. About a fifth of the library was added after this comparison: most of its magnets, ordered alloys and semimetals, every crystal of over 24 atoms, and those with Pr, Nd or a noble gas. Eleven electron barriers with those metals, seven of them Cr's, were then 0.77 eV off, or 0.43 without Cr on BN, which was 2.2 eV too low. Three more were stopped unfinished.", "properties": {"electron barrier": {"bar": "missed, with an error in a change of substrate of 0.63 eV, against a bar of 0.40 and 1.31 for predicting no change", "least_change_taken_as_resolved": "0.65 eV"}, "hole barrier": {"bar": "missed, with an error in a change of substrate of 0.80 eV, against a bar of 0.40 and 1.71 for predicting no change", "least_change_taken_as_resolved": "0.8 eV"}}, "failed": {"a barrier's change between two metals on one substrate": "an error of 0.44 eV, against a bar of 0.40 and 0.38 for predicting no change", "work of separation": "an error in a change of 1.04 J/m², against a bar of 0.45 and 0.54 for predicting no change"}}, "known_limit": "Against measurements of liquid metals on crystals with a gap, this method's works of separation did worse than predicting no change. They are those of ideal, clean faces, and can be many times the measured ones, above all on diamond, SiC and nitrides. Our DFT code often warns that a k-mesh, which is shifted off Γ, lacks the crystal's symmetry. For 107 bulk crystals with that warning, the HSE06 gaps were within 0.1 eV of VASP's. Its effect on the slabs is untested.", "warnings": ["Nothing tests how far the two crystals would react in time, or whether this interface could be grown. Other faces, endings or oxygen contents can give very different values."], "substrate": {"formula": "Sr4As2O", "space_group": "I4/mmm", "lattice_lengths_A": [4.839, 4.839, 16.302], "face": "(001)", "cells_in_the_ending": 1, "outer_planes_before_relaxing": "Sr, As at 0.6 Å, Sr₂O at 2.8 Å", "on_the_relaxed_bare_face": "each element's outermost atom lies at a depth of 0.0 Å for Sr, 0.5 Å for As and 2.6 Å for O", "hse06_gap_eV": 1.75, "r2scan_rvv10_gap_without_spin_orbit_coupling_eV": 1.52, "spin_orbit_coupling_included": true, "bare_ionisation_energy_eV": 3.78, "bare_electron_affinity_eV": 2.03}, "film": {"formula": "VTc", "space_group": "Pm-3m", "lattice_lengths_A": [3.003, 3.003, 3.003], "face": "(100)", "cells_in_the_ending": 1, "outer_planes_before_relaxing": "Tc, V at 1.5 Å", "on_the_relaxed_bare_face": "each element's outermost atom lies at a depth of 0.0 Å for Tc and 1.2 Å for V", "note": "The lattice lengths are the unstrained crystal's, and the bare levels the strained film's.", "bare_work_function_eV": 3.97}, "fit": "5 cells of VTc(100) on 2 of Sr₄As₂O(001), with [02-1] along [1-10], in 46.8 Å² and 82 atoms; the film is strained by +1.9% and +1.9% in the plane and −0.7% along its normal", "values": {"electron_barrier_eV": 0.2, "hole_barrier_eV": 1.54, "work_of_separation_J_per_m2": 1.56, "shortest_distance_across_A": 2.58, "interface_dipole_eV": 1.74}, "standard_errors": {}, "definitions": {"electron_barrier_eV": "The substrate's conduction edge less the Fermi level.", "hole_barrier_eV": "The Fermi level less the substrate's valence edge.", "work_of_separation_J_per_m2": "The energy to part the interface into two relaxed slabs, with the film still strained.", "shortest_distance_across_A": "The shortest distance between an atom of the substrate and one of the film.", "interface_dipole_eV": "How far joining raises the film's levels against the substrate's, from where a common vacuum level puts them."}, "search": ["the learned potential PET-MAD, with D3's dispersion, relaxed 32 placings of 2 pairs of endings, and has a work of separation of 1.78 J/m² for this one", "Sr₄As₂O ends, before relaxing and in one cell of its face, in Sr, As at 0.6 Å, Sr₂O at 2.8 Å", "VTc ends, before relaxing and in one cell of its face, in Tc, V at 1.5 Å"], "other_endings": ["in the same DFT with VTc ending in V, Tc at 1.5 Å, which ranks 0.34 J/m² behind: electron barrier 0.00 eV, hole barrier 1.75 eV, dipole +1.98 eV and work of separation 1.24 J/m², with a bare work function of 4.01 eV for VTc and V–Sr nearest across (its joined cell's furthest atom, of V, moved 0.45 Å; less sure, for charge in r²SCAN's own bands and a negative barrier)"], "bonding": "shortest distance across 2.58 Å (Tc–Sr, the film's atom first); contacts within 1.17 times their covalent radii and 0.7 Å of both atoms' shortest: Tc–Sr 10.7 per nm² at 2.58–3.20 Å, Tc–As 8.5 per nm² at 2.82–2.83 Å, V–Sr 2.1 per nm² at 3.40 Å", "structure": {"cell_A": [[4.839, 4.839, 0.0], [-4.839, 4.839, 0.0], [0.0, 0.0, 48.0]], "symbols": "Sr As Sr Sr O As Sr Sr As Sr Sr O As Sr Sr As Sr Sr O As Sr Sr As Sr Sr O As Sr Sr As Sr Sr O As Sr Sr As Sr Sr O As Sr V Tc V Tc V Tc V Tc V Tc V Tc V Tc V Tc V Tc V Tc V Tc V Tc V Tc V Tc V Tc V Tc V Tc V Tc V Tc V Tc", "substrate_atoms": 42, "positions_from_the_learned_potential_A": [[0.0, 0.01, 7.03], [-2.42, 7.25, 7.57], [-2.42, 4.84, 9.76], [-0.0, 2.42, 9.77], [-0.0, 9.68, 9.64], [2.42, 2.42, 12.02], [4.84, 4.84, 12.63], [2.42, 2.42, 15.13], [0.0, 0.0, 15.74], [0.0, 2.42, 17.96], [-2.42, 4.84, 17.96], [2.42, 2.42, 17.96], [0.0, 0.0, 20.17], [2.42, 2.42, 20.78], [0.0, 0.0, 23.29], [2.42, 2.42, 23.89], [-2.42, 4.64, 26.08], [0.19, 2.42, 26.07], [-4.84, 4.84, 26.01], [2.42, 2.43, 28.42], [0.0, 0.03, 28.65], [0.0, 4.85, 7.03], [2.42, 7.25, 7.57], [2.42, 4.84, 9.76], [-0.0, 7.26, 9.77], [-0.0, 4.84, 9.64], [2.42, 7.26, 12.02], [-0.0, 4.84, 12.63], [-2.42, 2.42, 15.13], [-0.0, 4.84, 15.74], [-0.0, 7.26, 17.96], [2.42, 4.84, 17.96], [2.42, 7.26, 17.96], [-0.0, 4.84, 20.17], [2.42, 7.26, 20.78], [0.0, 4.84, 23.29], [2.42, 7.26, 23.89], [2.42, 5.03, 26.08], [-0.2, 7.26, 26.09], [-0.0, 4.84, 26.01], [2.42, 7.25, 28.43], [-0.0, 4.83, 28.68], [0.98, 7.7, 40.97], [1.94, 5.76, 39.73], [0.97, 7.69, 38.14], [1.94, 5.76, 36.72], [0.96, 7.69, 35.19], [1.92, 5.75, 33.76], [0.99, 7.6, 32.2], [2.04, 5.88, 30.81], [-0.96, 1.89, 40.97], [0.0, 9.63, 39.73], [-0.97, 1.89, 38.14], [0.0, 9.63, 36.72], [-0.96, 1.89, 35.19], [0.0, 9.63, 33.82], [-1.0, 1.98, 32.2], [0.01, 9.64, 31.26], [0.01, 4.79, 40.97], [0.97, 2.85, 39.73], [0.0, 4.79, 38.14], [0.97, 2.85, 36.72], [-0.0, 4.79, 35.17], [0.96, 2.87, 33.76], [-0.0, 4.79, 32.08], [1.07, 2.79, 30.81], [2.91, 3.82, 40.97], [-0.97, 6.72, 39.73], [2.9, 3.82, 38.14], [-0.97, 6.72, 36.72], [2.9, 3.83, 35.19], [-0.96, 6.71, 33.76], [2.81, 3.8, 32.2], [-1.08, 6.85, 30.8], [-2.9, 5.76, 40.97], [-1.94, 3.82, 39.73], [-2.9, 5.76, 38.14], [-1.93, 3.82, 36.72], [-2.9, 5.75, 35.19], [-1.93, 3.83, 33.76], [-2.82, 5.8, 32.2], [-2.03, 3.74, 30.81]], "relaxed_positions_A": [[0.0, 0.01, 7.03], [-2.42, 7.25, 7.57], [-2.42, 4.84, 9.76], [-0.0, 2.42, 9.77], [-0.0, 9.68, 9.64], [2.42, 2.42, 12.02], [4.84, 4.84, 12.63], [2.42, 2.42, 15.13], [0.0, 0.0, 15.74], [0.0, 2.42, 17.96], [-2.42, 4.84, 17.96], [2.42, 2.42, 17.96], [0.0, 0.0, 20.17], [2.42, 2.42, 20.78], [0.0, 0.0, 23.29], [2.42, 2.42, 23.89], [-2.41, 4.66, 26.08], [0.18, 2.42, 26.08], [-4.84, 4.84, 26.0], [2.42, 2.41, 28.41], [0.0, -0.0, 28.64], [0.0, 4.85, 7.03], [2.42, 7.25, 7.57], [2.42, 4.84, 9.76], [-0.0, 7.26, 9.77], [-0.0, 4.84, 9.64], [2.42, 7.26, 12.02], [0.0, 4.84, 12.63], [-2.42, 2.42, 15.13], [0.0, 4.84, 15.74], [0.0, 7.26, 17.96], [2.42, 4.84, 17.96], [2.42, 7.26, 17.96], [0.0, 4.84, 20.17], [2.42, 7.26, 20.78], [0.0, 4.84, 23.29], [2.42, 7.26, 23.89], [2.41, 5.02, 26.08], [-0.18, 7.25, 26.08], [-0.0, 4.84, 25.96], [2.42, 7.25, 28.41], [-0.0, 4.83, 28.78], [0.97, 7.72, 41.05], [1.93, 5.78, 39.82], [0.97, 7.72, 38.22], [1.93, 5.78, 36.81], [0.96, 7.71, 35.26], [1.92, 5.78, 33.84], [0.98, 7.65, 32.3], [2.12, 5.93, 30.89], [-0.96, 1.91, 41.05], [-0.0, 9.65, 39.82], [-0.97, 1.91, 38.22], [-0.0, 9.65, 36.81], [-0.96, 1.91, 35.26], [-0.0, 9.65, 33.9], [-0.98, 1.97, 32.3], [-0.0, 9.65, 31.22], [0.0, 4.82, 41.05], [0.97, 2.88, 39.82], [-0.0, 4.82, 38.22], [0.97, 2.88, 36.81], [-0.0, 4.81, 35.25], [0.96, 2.89, 33.84], [-0.0, 4.81, 32.18], [1.1, 2.7, 30.89], [2.91, 3.85, 41.05], [-0.97, 6.75, 39.82], [2.9, 3.85, 38.22], [-0.97, 6.75, 36.81], [2.9, 3.85, 35.26], [-0.97, 6.74, 33.84], [2.84, 3.83, 32.3], [-1.11, 6.94, 30.89], [-2.9, 5.79, 41.05], [-1.94, 3.85, 39.82], [-2.9, 5.78, 38.22], [-1.94, 3.85, 36.81], [-2.9, 5.77, 35.26], [-1.92, 3.85, 33.84], [-2.84, 5.8, 32.3], [-2.12, 3.71, 30.89]], "largest_force_eV_per_A": 0.062}, "run_times": ["structure search with the learned potential PET-MAD and D3 (82 atoms): 104 s on 16 vCPUs (AMD EPYC).", "r²SCAN+rVV10 potentials and edges of a bulk crystal in our DFT code (7 atoms): 9 s on 16 vCPUs (Intel Xeon).", "HSE06 band edges of a bulk crystal in our DFT code (7 atoms): 8 s on 16 vCPUs (AMD EPYC).", "r²SCAN+rVV10 relaxation of a slab in our DFT code, 5 runs (40 to 82 atoms): 26 to 362 s each on 16 vCPUs (AMD EPYC, Intel Xeon).", "r²SCAN+rVV10 single point of a slab in our DFT code, 5 runs (40 to 82 atoms): 38 to 569 s each on 16 vCPUs (Intel Xeon)."]}